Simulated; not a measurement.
{"material": "R-3c NdAlO₃(0001) on R-3m AgScO₂(0001)", "family": "junctions of semiconductors and insulators", "design": {"substrate": "AgScO2", "film": "NdAlO3", "fit": 1}, "method": "One abrupt interface between two stoichiometric slabs in vacuum, at 0 K, with the film strained to the substrate. Indices are on the axes of each space group's standard setting. Each crystal was relaxed beforehand in r²SCAN+rVV10 in VASP. The learned potential PET-MAD ranked its faces and endings, and with D3 chose the arrangement, and but for magnetic metals and some other magnets set the film's thinning and inner displacements and each slab's far face, which DFT holds as they are. r²SCAN+rVV10 in our DFT code (PAW, 480 eV, dipole correction) relaxed up to 6 Å on each side of the interface, and the same atoms of each slab alone, for up to three pairs of endings. The values are those of the pair with the highest work of separation less the cost of its two cuts, which is the potential's less what the bare slabs gain in DFT. Band edges are those of the unstrained bulk crystals in HSE06, plus any spin–orbit shift from r²SCAN in VASP, lined up by the atoms' potentials in each slab's middle, and followed to the interface along any field there.", "check_against_measurements": {"summary": "The valence offsets were compared with published measurements on 103 pairs, whatever face was measured, and the conduction offsets on 40, many of them derived from measured gaps. They were 0.91 and 0.93 eV off (root mean square). Half of the valence offsets were within 0.38 eV, but 19 missed by over 1 eV, and the worst by 3.9 eV. Sorted afterwards, those with a face that is said to be made neutral by a partly filled plane, or with a warning of a field, did no better than predicting no change, and those with a gap of over 6 eV were about 1.2 eV off. The work and the dipole are unchecked. About a fifth of the library was added after this comparison: most of its magnets, ordered alloys and semimetals, every crystal of over 24 atoms, and those with Pr, Nd or a noble gas.", "properties": {"valence offset": {"bar": "missed, with a mean error in a change of 0.92 eV, against a bar of 0.35 and 1.76 for predicting no change", "least_change_taken_as_resolved": "0.95 eV"}, "conduction offset": {"bar": "missed, with a mean error in a change of 0.70 eV, against a bar of 0.35 and 1.42 for predicting no change", "least_change_taken_as_resolved": "0.95 eV"}}}, "known_limit": "Our DFT code often warns that a k-mesh, which is shifted off Γ, lacks the crystal's symmetry. For 107 bulk crystals with that warning, the HSE06 gaps were within 0.1 eV of VASP's. Its effect on the slabs is untested.", "warnings": ["The 4f electrons of Nd are held in the core, as for a trivalent atom, by pslibrary's PAW files with an added f projector that was set by agreement with VASP.", "In real NdAlO₃, 4f levels can lie inside this gap, which may then be narrower by half an eV or more, and neither code has them.", "Nothing tests how far the two crystals would react in time, or whether this interface could be grown. Other faces, endings or oxygen contents can give very different values."], "caution": "Some of these results are doubtful; see the notes after them.", "substrate": {"formula": "AgScO2", "space_group": "R-3m", "lattice_lengths_A": [3.199, 3.199, 18.572], "face": "(0001)", "cells_in_the_ending": 2, "outer_planes_before_relaxing": "Ag, O₂ at 2.1 Å", "on_the_relaxed_bare_face": "each element's outermost atom lies at a depth of 0.0 Å for Ag, 1.4 Å for O and 2.4 Å for Sc", "hse06_gap_eV": 3.52, "r2scan_rvv10_gap_without_spin_orbit_coupling_eV": 2.52, "spin_orbit_coupling_included": true, "bare_ionisation_energy_eV": 4.56, "bare_electron_affinity_eV": 1.04}, "film": {"formula": "NdAlO3", "space_group": "R-3c", "lattice_lengths_A": [5.316, 5.316, 12.875], "face": "(0001)", "cells_in_the_ending": 2, "outer_planes_before_relaxing": "NdO₃, Al₂ at 1.1 Å, Nd₂O₆ at 2.1 Å", "on_the_relaxed_bare_face": "each element's outermost atom lies at a depth of 0.0 Å for O, 0.3 Å for Nd and 1.3 Å for Al", "note": "The lattice lengths are the unstrained crystal's, and the bare levels the strained film's.", "hse06_gap_eV": 5.68, "r2scan_rvv10_gap_without_spin_orbit_coupling_eV": 4.71, "spin_orbit_coupling_included": true, "bare_ionisation_energy_eV": 7.74, "bare_electron_affinity_eV": 2.06}, "fit": "2 cells of NdAlO₃(0001) on 6 of AgScO₂(0001), with [2-1-10] along [1-100], in 53.2 Å² and 162 atoms; the film is strained by +4.2% and +4.2% in the plane and −1.8% along its normal", "values": {"valence_offset_eV": -1.31, "conduction_offset_eV": 0.84, "work_of_separation_J_per_m2": 1.68, "shortest_distance_across_A": 2.07, "interface_dipole_eV": 1.87, "alignment": "straddling (type I), with the lower conduction edge in AgScO₂ and the higher valence edge in AgScO₂"}, "standard_errors": {}, "definitions": {"valence_offset_eV": "The film's valence edge less the substrate's.", "conduction_offset_eV": "The film's conduction edge less the substrate's.", "work_of_separation_J_per_m2": "The energy to part the interface into two relaxed slabs, with the film still strained.", "shortest_distance_across_A": "The shortest distance between an atom of the substrate and one of the film.", "interface_dipole_eV": "How far joining raises the film's levels against the substrate's, from where a common vacuum level puts them."}, "search": ["the learned potential PET-MAD, with D3's dispersion, relaxed 32 placings, and has a work of separation of 1.68 J/m² for this one", "AgScO₂(0001) is made neutral by a partly filled outer plane, and ends, before relaxing and in 2 cells of its face, in Ag, O₂ at 2.1 Å", "NdAlO₃(0001) is made neutral by a partly filled outer plane, and ends, before relaxing and in 2 cells of its face, in NdO₃, Al₂ at 1.1 Å, Nd₂O₆ at 2.1 Å", "the potential has no spin, and was given La in place of Nd"], "other_endings": [], "bonding": "shortest distance across 2.07 Å (O–Ag, the film's atom first); contacts within 1.17 times their covalent radii and 0.7 Å of both atoms' shortest: O–Ag 7.5 per nm² at 2.07–2.40 Å, Nd–O 5.6 per nm² at 2.50–2.52 Å", "structure": {"cell_A": [[-4.799, -2.771, 0.0], [4.799, -8.312, 0.0], [0.0, 0.0, 51.84]], "symbols": "Ag O O Sc Sc O O Ag Ag O O Sc Sc O O Ag Ag O O Sc Sc O O Ag Ag O O Sc Sc O O Ag Ag O O Sc Sc O O Ag Ag O O Sc Sc O O Ag Ag O O Sc Sc O O Ag Ag O O Sc Sc O O Ag Ag O O Sc Sc O O Ag Nd O O O Al Al Nd O O O Nd O O O Al Al Nd O O O Nd O O O Al Al Nd O O O Nd O O O Al Al Nd O O O Nd O O O Al Al Nd O O O Nd O O O Al Al Nd O O O Nd O O O Al Al Nd O O O Nd O O O Al Al Nd O O O Nd O O O Al Al O O Nd O", "substrate_atoms": 72, "positions_from_the_learned_potential_A": [[-1.5, -6.4, 6.77], [-0.01, -5.54, 8.24], [-3.19, -5.53, 8.16], [1.58, -4.62, 9.18], [-1.58, -4.6, 9.3], [-1.63, -6.48, 10.27], [0.02, -3.68, 10.26], [0.0, -3.69, 12.32], [-1.6, -6.47, 12.32], [-0.0, -3.69, 14.39], [-1.6, -6.47, 14.39], [1.6, -2.77, 15.41], [0.0, -5.54, 15.41], [-1.6, -4.62, 16.44], [1.6, -4.62, 16.44], [1.6, -4.62, 18.51], [-1.6, -4.62, 18.51], [1.63, -4.6, 20.58], [-1.62, -4.63, 20.6], [-1.62, -6.44, 21.71], [0.0, -3.69, 21.5], [0.02, -5.54, 22.59], [1.48, -2.72, 22.7], [1.09, -4.92, 24.31], [-3.1, -3.63, 6.77], [-1.61, -2.77, 8.24], [0.01, -11.07, 8.16], [-0.02, -1.85, 9.18], [1.62, -10.14, 9.3], [-3.23, -3.71, 10.27], [3.22, -9.22, 10.26], [-1.6, -0.92, 12.32], [-3.2, -3.69, 12.32], [-1.6, -0.92, 14.39], [-3.2, -3.69, 14.39], [0.0, -0.0, 15.41], [-1.6, -2.77, 15.41], [-3.2, -1.85, 16.44], [0.0, -1.85, 16.44], [0.0, -1.85, 18.51], [-3.2, -1.85, 18.51], [0.02, -1.82, 20.56], [-3.21, -1.87, 20.58], [-3.18, -3.69, 21.61], [3.18, -9.23, 21.53], [-1.52, -2.71, 22.67], [0.02, -0.1, 22.73], [1.4, -9.94, 24.42], [0.1, -9.17, 6.77], [1.59, -8.31, 8.24], [-1.59, -8.3, 8.16], [3.18, -7.39, 9.18], [0.02, -7.37, 9.3], [-0.03, -9.25, 10.27], [1.62, -6.45, 10.26], [1.6, -6.47, 12.32], [0.0, -9.24, 12.32], [1.6, -6.47, 14.39], [-0.0, -9.24, 14.39], [3.2, -5.54, 15.41], [1.6, -8.31, 15.41], [0.0, -7.39, 16.44], [3.2, -7.39, 16.44], [3.2, -7.39, 18.51], [0.0, -7.39, 18.51], [3.22, -7.38, 20.57], [-0.05, -7.38, 20.58], [0.01, -9.21, 21.58], [1.58, -6.48, 21.54], [1.6, -8.34, 22.57], [3.19, -5.53, 22.63], [3.17, -6.85, 24.23], [-0.5, -7.87, 44.79], [-2.5, -6.58, 44.56], [1.35, -6.51, 44.73], [0.35, -9.97, 45.07], [-3.99, -2.31, 43.57], [1.23, -5.02, 43.74], [-2.28, -5.17, 42.73], [0.3, -9.14, 42.61], [-0.22, -6.45, 42.65], [2.49, -5.49, 42.51], [2.44, -7.86, 42.6], [0.24, -3.79, 42.76], [-0.15, -0.82, 42.76], [-2.39, -2.62, 42.83], [-0.73, -7.9, 41.55], [-0.74, -2.39, 41.81], [-3.9, -2.42, 40.49], [-1.74, -6.66, 40.5], [3.53, -6.67, 40.49], [0.9, -7.65, 40.53], [0.81, -5.12, 40.56], [-1.76, -1.1, 40.62], [-1.39, -3.85, 40.58], [0.86, -2.19, 40.62], [-2.35, -5.17, 39.5], [2.46, -7.91, 39.47], [-0.75, -7.92, 38.4], [-2.97, -3.62, 38.4], [1.49, -9.19, 38.39], [4.03, -8.18, 38.4], [-0.75, -2.37, 38.4], [1.83, -6.39, 38.4], [1.49, -3.65, 38.39], [-0.77, -5.41, 38.4], [-3.95, -2.39, 37.35], [0.85, -5.16, 37.35], [-2.34, -5.17, 36.29], [-0.12, -9.47, 36.29], [0.21, -1.12, 36.3], [-2.33, -2.14, 36.29], [2.46, -7.94, 36.29], [-0.12, -3.93, 36.29], [0.21, -6.66, 36.3], [2.47, -4.91, 36.29], [-0.75, -7.93, 35.24], [-0.75, -2.39, 35.24], [-3.95, -2.37, 34.18], [-1.37, -6.39, 34.19], [-1.71, -3.65, 34.18], [0.83, -2.64, 34.19], [0.85, -5.14, 34.18], [-1.37, -0.85, 34.19], [3.09, -6.42, 34.18], [0.83, -8.18, 34.19], [-2.35, -5.16, 33.13], [2.45, -7.93, 33.13], [-0.74, -7.94, 32.08], [-3.32, -3.93, 32.07], [1.81, -3.89, 32.08], [-0.73, -4.91, 32.08], [-0.74, -2.4, 32.08], [1.48, -6.7, 32.07], [1.81, -9.43, 32.08], [4.07, -7.68, 32.08], [-3.96, -2.41, 31.0], [0.85, -5.16, 30.97], [-2.3, -5.21, 29.94], [0.27, -9.2, 29.87], [-0.09, -6.47, 29.91], [2.45, -5.35, 29.87], [2.43, -7.89, 30.0], [0.2, -3.71, 29.93], [-0.23, -0.89, 30.01], [-2.39, -2.69, 29.93], [-0.72, -7.89, 28.67], [-0.79, -2.4, 28.85], [-3.9, -2.45, 27.87], [-1.74, -6.53, 27.77], [3.5, -6.68, 27.7], [0.91, -7.63, 27.64], [0.83, -5.02, 27.79], [-1.82, -1.1, 27.95], [-1.37, -3.94, 27.76], [0.86, -2.11, 28.03], [-2.59, -5.07, 26.84], [2.52, -7.98, 26.99], [-3.22, -3.59, 25.8], [3.02, -8.54, 25.42], [-0.09, -1.92, 24.56], [1.24, -3.53, 25.86]], "relaxed_positions_A": [[-1.5, -6.4, 6.77], [-0.01, -5.54, 8.24], [-3.19, -5.53, 8.16], [1.58, -4.62, 9.18], [-1.58, -4.6, 9.3], [-1.63, -6.48, 10.27], [0.02, -3.68, 10.26], [0.0, -3.69, 12.32], [-1.6, -6.47, 12.32], [0.0, -3.69, 14.39], [-1.6, -6.47, 14.39], [1.6, -2.77, 15.41], [0.0, -5.54, 15.41], [-1.6, -4.62, 16.44], [1.6, -4.62, 16.44], [1.6, -4.62, 18.51], [-1.6, -4.62, 18.51], [1.63, -4.6, 20.58], [-1.61, -4.64, 20.6], [-1.63, -6.45, 21.74], [0.0, -3.69, 21.52], [0.02, -5.56, 22.6], [1.48, -2.71, 22.71], [0.96, -4.94, 24.37], [-3.1, -3.63, 6.77], [-1.61, -2.77, 8.24], [0.01, -11.07, 8.16], [-0.02, -1.85, 9.18], [1.62, -10.14, 9.3], [-3.23, -3.71, 10.27], [3.22, -9.22, 10.26], [-1.6, -0.92, 12.32], [-3.2, -3.69, 12.32], [-1.6, -0.92, 14.39], [-3.2, -3.69, 14.39], [0.0, 0.0, 15.41], [-1.6, -2.77, 15.41], [-3.2, -1.85, 16.44], [0.0, -1.85, 16.44], [0.0, -1.85, 18.51], [-3.2, -1.85, 18.51], [0.02, -1.83, 20.55], [-3.21, -1.87, 20.58], [-3.17, -3.69, 21.62], [3.19, -9.23, 21.55], [-1.52, -2.72, 22.68], [0.03, -0.12, 22.72], [1.42, -9.92, 24.44], [0.1, -9.17, 6.77], [1.59, -8.31, 8.24], [-1.59, -8.3, 8.16], [3.18, -7.39, 9.18], [0.02, -7.37, 9.3], [-0.03, -9.25, 10.27], [1.62, -6.45, 10.26], [1.6, -6.47, 12.32], [0.0, -9.24, 12.32], [1.6, -6.47, 14.39], [0.0, -9.24, 14.39], [3.2, -5.54, 15.41], [1.6, -8.31, 15.41], [0.0, -7.39, 16.44], [3.2, -7.39, 16.44], [3.2, -7.39, 18.51], [0.0, -7.39, 18.51], [3.22, -7.39, 20.57], [-0.04, -7.39, 20.58], [0.02, -9.22, 21.6], [1.58, -6.49, 21.56], [1.6, -8.35, 22.59], [3.19, -5.54, 22.63], [3.2, -6.8, 24.27], [-0.51, -7.87, 44.69], [-2.51, -6.57, 44.45], [1.34, -6.51, 44.62], [0.34, -9.96, 44.97], [-4.0, -2.31, 43.46], [1.22, -5.02, 43.64], [-2.29, -5.17, 42.62], [0.3, -9.14, 42.5], [-0.22, -6.45, 42.55], [2.48, -5.48, 42.41], [2.43, -7.86, 42.5], [0.23, -3.79, 42.65], [-0.15, -0.82, 42.66], [-2.4, -2.61, 42.73], [-0.73, -7.9, 41.45], [-0.75, -2.39, 41.71], [-3.91, -2.42, 40.39], [-1.74, -6.65, 40.4], [3.52, -6.67, 40.39], [0.89, -7.64, 40.43], [0.8, -5.11, 40.46], [-1.76, -1.1, 40.52], [-1.4, -3.85, 40.48], [0.85, -2.18, 40.52], [-2.36, -5.17, 39.4], [2.45, -7.9, 39.37], [-0.76, -7.91, 38.3], [-2.98, -3.62, 38.3], [1.48, -9.19, 38.29], [4.02, -8.17, 38.3], [-0.76, -2.37, 38.3], [1.82, -6.39, 38.3], [1.48, -3.65, 38.29], [-0.77, -5.4, 38.3], [-3.95, -2.38, 37.24], [0.84, -5.15, 37.24], [-2.35, -5.16, 36.19], [-0.13, -9.47, 36.19], [0.2, -1.12, 36.2], [-2.34, -2.14, 36.19], [2.45, -7.93, 36.19], [-0.13, -3.92, 36.19], [0.2, -6.66, 36.2], [2.46, -4.91, 36.19], [-0.76, -7.92, 35.14], [-0.76, -2.38, 35.14], [-3.96, -2.37, 34.08], [-1.38, -6.39, 34.08], [-1.72, -3.65, 34.08], [0.83, -2.63, 34.09], [0.84, -5.14, 34.08], [-1.38, -0.85, 34.08], [3.08, -6.42, 34.08], [0.83, -8.17, 34.09], [-2.35, -5.15, 33.03], [2.44, -7.92, 33.03], [-0.75, -7.93, 31.98], [-3.33, -3.92, 31.97], [1.8, -3.89, 31.98], [-0.74, -4.91, 31.97], [-0.75, -2.39, 31.98], [1.47, -6.69, 31.97], [1.8, -9.43, 31.98], [4.06, -7.68, 31.97], [-3.96, -2.41, 30.93], [0.84, -5.16, 30.91], [-2.31, -5.21, 29.88], [0.32, -9.14, 29.81], [-0.17, -6.43, 29.84], [2.44, -5.42, 29.8], [2.42, -7.89, 29.94], [0.25, -3.67, 29.86], [-0.28, -0.85, 29.93], [-2.38, -2.74, 29.87], [-0.72, -7.88, 28.62], [-0.8, -2.4, 28.78], [-3.9, -2.46, 27.87], [-1.82, -6.57, 27.74], [3.6, -6.73, 27.68], [0.95, -7.5, 27.6], [0.83, -5.0, 27.79], [-1.91, -1.12, 27.91], [-1.35, -3.98, 27.73], [0.85, -2.06, 28.0], [-2.61, -5.06, 26.81], [2.55, -7.97, 26.96], [-3.22, -3.56, 25.79], [3.13, -8.53, 25.42], [-0.05, -1.87, 24.53], [1.18, -3.49, 25.83]], "largest_force_eV_per_A": 0.07}, "notes_on_the_results": {"warnings": ["Alone, the slab of AgScO₂ has states deep in its gap, as a face that isn't fully reconstructed does. Its bare levels, the dipole and the work may therefore be far from a real surface's, and so may the line-up where the crystals hardly bond.", "In the slab of NdAlO₃, the elements' potentials have shifted from the bulk's by amounts that differ by 0.48 eV, and their mean places its edges.", "NdAlO₃'s bare levels, and so the dipole, are those of its partly filled plane, and may be far from a real surface's. So may the line-up, where the crystals hardly bond.", "The joined cell has rearranged, moving an atom of Ag in AgScO₂ by 2.2 Å and an atom of Nd in NdAlO₃ by 1.4 Å, and another search could end elsewhere.", "The crystals have begun to react or mix, and the values include that. These atoms have lost at least half of their shortest bonds to their own crystal, and are bonded to the other: 1 Nd of NdAlO₃ (from O to O).", "Alone, the slab of AgScO₂ has rearranged, moving an atom of Ag by 1.8 Å. Its bare levels are that slab's, and the work is measured against it."]}, "run_times": ["structure search with the learned potential PET-MAD and D3 (162 atoms): 528 s on 16 vCPUs (AMD EPYC).", "r²SCAN+rVV10 potentials and edges of a bulk crystal in our DFT code, 2 runs (4 to 10 atoms): 5 s each on 16 vCPUs (AMD EPYC).", "HSE06 band edges of a bulk crystal in our DFT code (4 atoms): 9 s on 16 vCPUs (AMD EPYC).", "HSE06 band edges of a bulk crystal in our DFT code (10 atoms): 22 s on 16 vCPUs (AMD EPYC).", "r²SCAN+rVV10 relaxation of a slab in our DFT code, 3 runs (72 to 162 atoms): 62 to 748 s each on 16 vCPUs (AMD EPYC, Intel Xeon).", "r²SCAN+rVV10 single point of a slab in our DFT code, 3 runs (72 to 162 atoms): 58 to 141 s each on 16 vCPUs (AMD EPYC)."]}